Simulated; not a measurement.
{"material": "Im-3 IrSb₃(110) on F-43m BP(110)", "family": "junctions of semiconductors and insulators", "design": {"substrate": "BP", "film": "IrSb3", "fit": 1}, "method": "One abrupt interface between two stoichiometric slabs in vacuum, at 0 K, with the film strained to the substrate. Indices are on the axes of each space group's standard setting. Each crystal was relaxed beforehand in r²SCAN+rVV10 in VASP. The learned potential PET-MAD ranked its faces and endings, and with D3 chose the arrangement, and but for magnetic metals and some other magnets set the film's thinning and inner displacements and each slab's far face, which DFT holds as they are. r²SCAN+rVV10 in our DFT code (PAW, 480 eV, dipole correction) relaxed up to 6 Å on each side of the interface, and the same atoms of each slab alone, for up to three pairs of endings. The values are those of the pair with the highest work of separation less the cost of its two cuts, which is the potential's less what the bare slabs gain in DFT. A further search with PET-MAD and D3 then tried IrSb₃(110) with further neutral cuts. Its best pair of endings was relaxed in the same way, with its next if that was within 0.5 J/m², unless the potential put them over 1.5 J/m² behind the first search's best. They're ranked against single points of the first search's leading pair on that build, whose relaxed bare substrate they use where they share it. In that ranking the cuts' costs are from the bare slabs' DFT energies. Any lead of under 0.4 J/m² then counts as a tie, as does one against a further pair that rests on the cost of a slab whose two faces are unlike. Band edges are those of the unstrained bulk crystals in HSE06, plus any spin–orbit shift, lined up by the atoms' potentials in each slab's middle, and followed to the interface along any field there. The spin–orbit shifts of IrSb₃ are from r²SCAN in VASP.", "check_against_measurements": {"summary": "The valence offsets were compared with published measurements on 103 pairs, whatever face was measured, and the conduction offsets on 40, many of them derived from measured gaps. They were 0.91 and 0.93 eV off (root mean square). Half of the valence offsets were within 0.38 eV, but 19 missed by over 1 eV, and the worst by 3.9 eV. Sorted afterwards, those with a face that is said to be made neutral by a partly filled plane, or with a warning of a field, did no better than predicting no change, and those with a gap of over 6 eV were about 1.2 eV off. The work and the dipole are unchecked. About a fifth of the library was added after this comparison: most of its magnets, ordered alloys and semimetals, every crystal of over 24 atoms, and those with Pr, Nd or a noble gas.", "properties": {"valence offset": {"bar": "missed, with a mean error in a change of 0.92 eV, against a bar of 0.35 and 1.76 for predicting no change", "least_change_taken_as_resolved": "0.95 eV"}, "conduction offset": {"bar": "missed, with a mean error in a change of 0.70 eV, against a bar of 0.35 and 1.42 for predicting no change", "least_change_taken_as_resolved": "0.95 eV"}}}, "known_limit": "Our DFT code often warns that a k-mesh, which is shifted off Γ, lacks the crystal's symmetry. For 107 bulk crystals with that warning, the HSE06 gaps were within 0.1 eV of VASP's. Its effect on the slabs is untested.", "warnings": ["Nothing tests how far the two crystals would react in time, or whether this interface could be grown. Other faces, endings or oxygen contents can give very different values."], "caution": "Some of these results are doubtful; see the notes after them.", "substrate": {"formula": "BP", "space_group": "F-43m", "lattice_lengths_A": [4.527, 4.527, 4.527], "face": "(110)", "cells_in_the_ending": 1, "outer_planes_before_relaxing": "BP, BP at 1.6 Å", "on_the_relaxed_bare_face": "each element's outermost atom lies at a depth of 0.0 Å for P and 0.5 Å for B", "hse06_gap_eV": 1.95, "r2scan_rvv10_gap_without_spin_orbit_coupling_eV": 1.38, "spin_orbit_coupling_included": false, "bare_ionisation_energy_eV": 6.08, "bare_electron_affinity_eV": 4.14}, "film": {"formula": "IrSb3", "space_group": "Im-3", "lattice_lengths_A": [9.291, 9.291, 9.291], "face": "(110)", "cells_in_the_ending": 1, "outer_planes_before_relaxing": "Sb₂, Ir₂Sb₂ at 1.1 Å, Sb₂ at 2.1 Å", "on_the_relaxed_bare_face": "each element's outermost atom lies at a depth of 0.0 Å for Sb and 1.3 Å for Ir", "note": "The lattice lengths are the unstrained crystal's, and the bare levels the strained film's.", "hse06_gap_eV": 0.7, "r2scan_rvv10_gap_without_spin_orbit_coupling_eV": 0.43, "spin_orbit_coupling_included": true, "bare_ionisation_energy_eV": 4.72, "bare_electron_affinity_eV": 4.02}, "fit": "1 cell of IrSb₃(110) on 4 of BP(110), with [1-11] along [1-1-1], in 58.0 Å² and 176 atoms; the film is strained by −2.5% and −2.5% in the plane and +2.2% along its normal", "values": {"valence_offset_eV": 0.96, "conduction_offset_eV": -0.29, "work_of_separation_J_per_m2": null, "shortest_distance_across_A": 2.33, "interface_dipole_eV": null, "alignment": "straddling (type I), with the lower conduction edge in IrSb₃ and the higher valence edge in IrSb₃"}, "standard_errors": {"work_of_separation_J_per_m2": null, "valence_offset_eV": 0.23, "conduction_offset_eV": 0.23, "interface_dipole_eV": null, "shortest_distance_across_A": 0.07}, "definitions": {"valence_offset_eV": "The film's valence edge less the substrate's.", "conduction_offset_eV": "The film's conduction edge less the substrate's.", "work_of_separation_J_per_m2": "The energy to part the interface into two relaxed slabs, with the film still strained.", "shortest_distance_across_A": "The shortest distance between an atom of the substrate and one of the film.", "interface_dipole_eV": "How far joining raises the film's levels against the substrate's, from where a common vacuum level puts them.", "standard_errors": "Rough allowances for tied endings, a field in a slab, charge in r²SCAN's bands or a semimetal's gap on the k-mesh. They aren't statistical, and leave out the method's own error."}, "search": ["BP ends, before relaxing and in one cell of its face, in BP, BP at 1.6 Å", "IrSb₃ ends, before relaxing and in one cell of its face, in Sb₂, Ir₂Sb₂ at 1.1 Å, Sb₂ at 2.1 Å"], "other_endings": null, "bonding": "shortest distance across 2.33 Å (Sb–B, the film's atom first); contacts within 1.17 times their covalent radii and 0.7 Å of both atoms' shortest: Sb–B 5.2 per nm² at 2.33–2.38 Å, Ir–P 3.5 per nm² at 2.39–2.44 Å, Sb–P 3.5 per nm² at 2.44–2.59 Å", "structure": {"cell_A": [[6.402, 4.527, 0.0], [-6.402, 4.527, 0.0], [0.0, 0.0, 61.44]], "symbols": "B P B P B P B P B P B P B P B P B P B P B P B P B P B P B P B P B P B P B P B P B P B P B P B P B P B P B P B P B P B P B P B P B P B P B P B P B P B P B P B P B P B P B P B P B P B P B P B P B P B P B P B P B P B P B P B P Sb Sb Sb Ir Ir Sb Sb Sb Sb Sb Sb Ir Ir Sb Sb Sb Sb Sb Sb Ir Ir Sb Sb Sb Sb Sb Sb Ir Ir Sb Sb Sb Sb Sb Sb Ir Ir Sb Sb Sb Sb Sb Sb Ir Ir Sb Sb Sb Sb Sb Sb Ir Ir Sb Sb Sb Sb Sb Sb Ir Ir Sb Sb Sb", "substrate_atoms": 112, "positions_from_the_learned_potential_A": [[-1.6, 6.56, 7.14], [-3.2, 5.61, 6.67], [-3.2, 4.53, 8.39], [4.8, 3.43, 8.41], [-1.6, 6.79, 10.02], [-3.2, 5.66, 10.01], [-3.2, 4.53, 11.62], [-1.6, 7.92, 11.62], [-1.6, 6.79, 13.22], [-3.2, 5.66, 13.22], [-3.2, 4.53, 14.82], [4.8, 3.4, 14.82], [-1.6, 6.79, 16.42], [-3.2, 5.66, 16.42], [-3.2, 4.53, 18.02], [-1.6, 7.92, 18.02], [-1.6, 6.79, 19.62], [-3.2, 5.66, 19.62], [-3.2, 4.53, 21.22], [4.8, 3.4, 21.22], [-1.6, 6.78, 22.81], [-3.21, 5.66, 22.83], [-3.21, 4.52, 24.43], [-1.61, 7.92, 24.4], [-1.6, 6.72, 25.97], [-3.19, 5.62, 26.08], [-3.19, 4.43, 27.66], [4.8, 3.49, 27.39], [1.6, 2.03, 7.14], [0.0, 1.09, 6.67], [0.0, 0.0, 8.39], [1.6, 3.43, 8.41], [1.6, 2.26, 10.02], [0.0, 1.13, 10.01], [0.0, 0.0, 11.62], [1.6, 3.4, 11.62], [1.6, 2.26, 13.22], [0.0, 1.13, 13.22], [0.0, 0.0, 14.82], [1.6, 3.4, 14.82], [1.6, 2.26, 16.42], [0.0, 1.13, 16.42], [0.0, 0.0, 18.02], [1.6, 3.4, 18.02], [1.6, 2.26, 19.62], [0.0, 1.13, 19.62], [0.0, 0.0, 21.22], [1.6, 3.4, 21.22], [1.6, 2.27, 22.83], [-0.0, 1.14, 22.8], [0.0, 9.05, 24.38], [1.62, 3.39, 24.44], [1.63, 2.25, 26.05], [0.01, 1.18, 25.93], [-0.04, 0.05, 27.43], [1.62, 3.37, 27.75], [1.6, 6.56, 7.14], [0.0, 5.61, 6.67], [0.0, 4.53, 8.39], [-4.8, 3.43, 8.41], [1.6, 6.79, 10.02], [0.0, 5.66, 10.01], [0.0, 4.53, 11.62], [1.6, 7.92, 11.62], [1.6, 6.79, 13.22], [-0.0, 5.66, 13.22], [0.0, 4.53, 14.82], [-4.8, 3.4, 14.82], [1.6, 6.79, 16.42], [-0.0, 5.66, 16.42], [0.0, 4.53, 18.02], [1.6, 7.92, 18.02], [1.6, 6.79, 19.62], [-0.0, 5.66, 19.62], [0.0, 4.53, 21.22], [-4.8, 3.4, 21.22], [1.6, 6.79, 22.83], [0.0, 5.66, 22.83], [0.01, 4.52, 24.43], [1.59, 7.92, 24.44], [1.55, 6.81, 26.07], [0.0, 5.64, 26.06], [-0.01, 4.46, 27.6], [1.54, 7.94, 27.74], [-1.6, 2.03, 7.14], [3.2, 5.61, 6.67], [3.2, 4.53, 8.39], [-1.6, 3.43, 8.41], [-1.6, 2.26, 10.02], [3.2, 5.66, 10.01], [3.2, 4.53, 11.62], [-1.6, 3.4, 11.62], [-1.6, 2.26, 13.22], [3.2, 5.66, 13.22], [3.2, 4.53, 14.82], [-1.6, 3.4, 14.82], [-1.6, 2.26, 16.42], [3.2, 5.66, 16.42], [3.2, 4.53, 18.02], [-1.6, 3.4, 18.02], [-1.6, 2.26, 19.62], [3.2, 5.66, 19.62], [3.2, 4.53, 21.22], [-1.6, 3.4, 21.22], [-1.6, 2.26, 22.8], [3.2, 5.67, 22.81], [3.19, 4.53, 24.4], [-1.61, 3.41, 24.38], [-1.6, 2.27, 25.94], [3.17, 5.72, 26.01], [3.16, 4.38, 27.31], [-1.57, 3.35, 27.55], [-1.72, 4.91, 54.71], [2.47, 6.37, 54.76], [2.46, 3.42, 54.77], [-1.8, 2.74, 53.48], [-1.8, 7.08, 53.48], [0.59, 3.44, 52.6], [0.59, 6.37, 52.59], [4.65, 4.91, 52.43], [-2.73, 3.5, 51.27], [-2.72, 6.31, 51.28], [0.19, 0.38, 50.33], [1.47, 7.18, 50.23], [1.47, 2.63, 50.23], [2.71, 4.91, 50.2], [-0.71, 6.3, 49.15], [-0.71, 3.51, 49.15], [4.64, 4.91, 48.13], [2.43, 1.85, 47.93], [-3.97, 3.44, 47.93], [-1.72, 7.17, 46.88], [-1.72, 2.64, 46.88], [0.53, 7.96, 45.83], [0.54, 1.84, 45.83], [-1.67, 4.9, 45.63], [3.68, 3.51, 44.61], [3.69, 6.3, 44.61], [0.24, 4.91, 43.57], [1.48, 2.64, 43.52], [1.49, 7.17, 43.52], [-3.68, 4.9, 43.48], [-0.71, 1.78, 42.43], [-0.71, 8.03, 42.43], [-1.76, 4.91, 41.42], [2.43, 6.37, 41.21], [2.44, 3.44, 41.22], [-1.72, 2.64, 40.17], [-1.72, 7.17, 40.17], [0.53, 3.43, 39.12], [0.54, 6.37, 39.11], [4.73, 4.9, 38.91], [-2.72, 3.51, 37.89], [-2.71, 6.3, 37.89], [0.24, 0.38, 36.86], [1.48, 7.17, 36.81], [1.49, 2.64, 36.81], [2.73, 4.9, 36.77], [-0.71, 6.3, 35.72], [-0.71, 3.51, 35.72], [4.64, 4.91, 34.7], [2.43, 1.85, 34.5], [-3.97, 3.44, 34.5], [-1.73, 7.16, 33.46], [-1.73, 2.66, 33.4], [0.54, 7.99, 32.45], [0.51, 1.83, 32.41], [-1.58, 4.92, 32.1], [3.26, 3.63, 31.53], [3.51, 6.38, 31.2], [0.32, 4.97, 29.87], [1.39, 2.61, 30.07], [1.42, 7.33, 30.07], [-3.55, 5.02, 29.87], [-0.75, 1.51, 29.18], [-1.15, 7.48, 29.74]], "relaxed_positions_A": [[-1.6, 6.56, 7.14], [-3.2, 5.61, 6.67], [-3.2, 4.53, 8.39], [4.8, 3.43, 8.41], [-1.6, 6.79, 10.02], [-3.2, 5.66, 10.01], [-3.2, 4.53, 11.62], [-1.6, 7.92, 11.62], [-1.6, 6.79, 13.22], [-3.2, 5.66, 13.22], [-3.2, 4.53, 14.82], [4.8, 3.4, 14.82], [-1.6, 6.79, 16.42], [-3.2, 5.66, 16.42], [-3.2, 4.53, 18.02], [-1.6, 7.92, 18.02], [-1.6, 6.79, 19.62], [-3.2, 5.66, 19.62], [-3.2, 4.53, 21.22], [4.8, 3.4, 21.22], [-1.6, 6.79, 22.81], [-3.21, 5.66, 22.83], [-3.21, 4.52, 24.44], [-1.6, 7.92, 24.41], [-1.6, 6.73, 25.98], [-3.19, 5.62, 26.09], [-3.18, 4.42, 27.67], [4.8, 3.49, 27.41], [1.6, 2.03, 7.14], [0.0, 1.09, 6.67], [0.0, 0.0, 8.39], [1.6, 3.43, 8.41], [1.6, 2.26, 10.02], [0.0, 1.13, 10.01], [0.0, 0.0, 11.62], [1.6, 3.4, 11.62], [1.6, 2.26, 13.22], [0.0, 1.13, 13.22], [0.0, 0.0, 14.82], [1.6, 3.4, 14.82], [1.6, 2.26, 16.42], [0.0, 1.13, 16.42], [0.0, 0.0, 18.02], [1.6, 3.4, 18.02], [1.6, 2.26, 19.62], [0.0, 1.13, 19.62], [0.0, 0.0, 21.22], [1.6, 3.4, 21.22], [1.6, 2.27, 22.83], [-0.0, 1.13, 22.8], [0.0, 9.05, 24.38], [1.61, 3.4, 24.45], [1.64, 2.25, 26.06], [0.02, 1.17, 25.93], [-0.04, 0.06, 27.46], [1.61, 3.35, 27.77], [1.6, 6.56, 7.14], [0.0, 5.61, 6.67], [0.0, 4.53, 8.39], [-4.8, 3.43, 8.41], [1.6, 6.79, 10.02], [0.0, 5.66, 10.01], [0.0, 4.53, 11.62], [1.6, 7.92, 11.62], [1.6, 6.79, 13.22], [0.0, 5.66, 13.22], [0.0, 4.53, 14.82], [-4.8, 3.4, 14.82], [1.6, 6.79, 16.42], [0.0, 5.66, 16.42], [0.0, 4.53, 18.02], [1.6, 7.92, 18.02], [1.6, 6.79, 19.62], [0.0, 5.66, 19.62], [0.0, 4.53, 21.22], [-4.8, 3.4, 21.22], [1.6, 6.79, 22.83], [0.0, 5.65, 22.83], [0.01, 4.52, 24.44], [1.59, 7.92, 24.44], [1.56, 6.82, 26.08], [0.01, 5.64, 26.07], [-0.0, 4.45, 27.62], [1.54, 7.94, 27.76], [-1.6, 2.03, 7.14], [3.2, 5.61, 6.67], [3.2, 4.53, 8.39], [-1.6, 3.43, 8.41], [-1.6, 2.26, 10.02], [3.2, 5.66, 10.01], [3.2, 4.53, 11.62], [-1.6, 3.4, 11.62], [-1.6, 2.26, 13.22], [3.2, 5.66, 13.22], [3.2, 4.53, 14.82], [-1.6, 3.4, 14.82], [-1.6, 2.26, 16.42], [3.2, 5.66, 16.42], [3.2, 4.53, 18.02], [-1.6, 3.4, 18.02], [-1.6, 2.26, 19.62], [3.2, 5.66, 19.62], [3.2, 4.53, 21.22], [-1.6, 3.4, 21.22], [-1.6, 2.27, 22.81], [3.2, 5.67, 22.82], [3.2, 4.53, 24.41], [-1.61, 3.4, 24.4], [-1.59, 2.26, 25.95], [3.17, 5.72, 26.02], [3.15, 4.37, 27.34], [-1.56, 3.33, 27.56], [-1.7, 4.88, 54.72], [2.48, 6.34, 54.77], [2.47, 3.39, 54.78], [-1.79, 2.71, 53.49], [-1.79, 7.05, 53.49], [0.6, 3.41, 52.61], [0.6, 6.34, 52.61], [4.66, 4.88, 52.44], [-2.71, 3.48, 51.28], [-2.71, 6.29, 51.29], [0.21, 0.35, 50.34], [1.48, 7.15, 50.24], [1.48, 2.61, 50.24], [2.72, 4.88, 50.21], [-0.7, 6.27, 49.16], [-0.7, 3.48, 49.16], [4.65, 4.88, 48.14], [2.45, 1.82, 47.94], [-3.95, 3.41, 47.94], [-1.71, 7.14, 46.89], [-1.7, 2.61, 46.89], [0.55, 7.93, 45.84], [0.55, 1.81, 45.84], [-1.66, 4.88, 45.64], [3.69, 3.48, 44.62], [3.7, 6.28, 44.62], [0.25, 4.88, 43.58], [1.5, 2.61, 43.53], [1.5, 7.14, 43.54], [-3.67, 4.88, 43.49], [-0.7, 1.75, 42.44], [-0.7, 8.01, 42.44], [-1.75, 4.88, 41.43], [2.45, 6.35, 41.23], [2.45, 3.41, 41.23], [-1.71, 2.61, 40.18], [-1.7, 7.14, 40.18], [0.55, 3.4, 39.13], [0.55, 6.34, 39.13], [4.75, 4.88, 38.92], [-2.71, 3.48, 37.91], [-2.7, 6.28, 37.91], [0.25, 0.35, 36.87], [1.5, 7.14, 36.82], [1.5, 2.61, 36.82], [2.74, 4.88, 36.78], [-0.7, 6.27, 35.73], [-0.7, 3.48, 35.73], [4.65, 4.88, 34.71], [2.45, 1.82, 34.51], [-3.95, 3.41, 34.51], [-1.72, 7.13, 33.47], [-1.72, 2.63, 33.43], [0.55, 7.96, 32.43], [0.52, 1.81, 32.42], [-1.58, 4.88, 32.13], [3.33, 3.62, 31.49], [3.54, 6.38, 31.2], [0.37, 4.9, 29.93], [1.43, 2.58, 30.08], [1.42, 7.27, 30.05], [-3.56, 4.97, 29.9], [-0.72, 1.51, 29.2], [-1.21, 7.27, 29.71]], "largest_force_eV_per_A": 0.045}, "notes_on_the_results": {"warnings": ["The slab of IrSb₃ carries a field, by which its levels are put 0.15 eV lower at the interface than in its middle. The values are less sure for that.", "Alone, the slab of IrSb₃ has states deep in its gap, as a face that isn't fully reconstructed does. Its bare levels, the dipole and the work may therefore be far from a real surface's, and so may the line-up where the crystals hardly bond.", "The joined cell has next to no gap in r²SCAN, so the offsets depend on how the states there are filled.", "Another arrangement ties with the reported one, so its values could have come first.", "The comparison with measurements was made on an earlier build than this pair's runs, and wasn't repeated on theirs."], "why_null": "Values of work_of_separation_J_per_m2, other_endings and interface_dipole_eV that aren't known to be sound are left out."}, "run_times": ["structure search with the learned potential PET-MAD and D3 (176 atoms): 589 s on 16 vCPUs (AMD EPYC).", "r²SCAN+rVV10 potentials and edges of a bulk crystal in our DFT code, 2 runs (2 to 16 atoms): 6 to 8 s each on 16 vCPUs (AMD EPYC, Intel Xeon).", "HSE06 band edges of a bulk crystal in our DFT code, 2 runs (2 to 16 atoms): 7 to 13 s each on 16 vCPUs (AMD EPYC, Intel Xeon).", "r²SCAN+rVV10 relaxation of a slab in our DFT code, 3 runs (64 to 176 atoms): 59 to 928 s each on 16 vCPUs (AMD EPYC, Intel Xeon).", "r²SCAN+rVV10 single point of a slab in our DFT code, 3 runs (64 to 176 atoms): 75 to 375 s each on 16 vCPUs (AMD EPYC).", "structure search with the learned potential PET-MAD and D3 (176 atoms): 372 s on 16 vCPUs (AMD EPYC).", "r²SCAN+rVV10 single point of a slab in our DFT code, 6 runs (64 to 176 atoms): 96 to 354 s each on 16 vCPUs (AMD EPYC, Intel Xeon).", "r²SCAN+rVV10 single point of a slab in our DFT code (112 atoms): 114 s on 8 vCPUs (AMD EPYC).", "potentials and band edges of a bulk crystal in our DFT code, in r²SCAN+rVV10, 2 runs (2 to 16 atoms): 7 to 8 s each on 16 vCPUs (Intel Xeon).", "r²SCAN+rVV10 relaxation of a slab in our DFT code, 2 runs (176 atoms): 206 to 545 s each on 16 vCPUs (AMD EPYC, Intel Xeon).", "r²SCAN+rVV10 relaxation of a slab in our DFT code, 2 runs (64 atoms): 90 to 195 s each on 8 vCPUs (AMD EPYC).", "energies of bare slabs, with their faces cut and relaxed, in the learned potential PET-MAD with D3, 2 runs (64 atoms): 27 to 30 s each on 4 vCPUs (AMD EPYC).", "HSE06 band edges of BP, at listed points and over the zone, in our DFT code (2 atoms): 7 s on 16 vCPUs (AMD EPYC).", "HSE06 band edges of IrSb₃, at listed points and over the zone, in our DFT code (16 atoms): 13 s on 16 vCPUs (AMD EPYC)."]}